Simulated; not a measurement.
{"what": "One Ar atom of 15 eV hits a rearranged form of amorphous Al₂O₃ with F, along the normal, as an ion from a plasma would", "aimed_at": "a point 0.1 Å from the middle of the widest gap between the top atoms", "series": "Other records change one of the energy, the projectile, the angle, the aim and the surface.", "method": "Born–Oppenheimer dynamics on r²SCAN forces from plane-wave PAW DFT in VASP, at a cutoff of 400 eV, with the PAW files Al_GW, O_GW_new, H_GW, F_GW_new and Ar_GW, the Γ point, Gaussian smearing of 0.08 eV and no dipole correction. Our script moved the atoms by velocity Verlet, with a varying time step. The slab was relaxed in r²SCAN, to forces of 0.04 eV/Å, and starts at rest, with no thermal or zero-point motion. The Ar arrives as a neutral atom with 15 eV far from the surface, and stands for an ion that has been neutralised on its way in. The atoms at the slab's back are on weak springs, with friction and a mass of at least 16 daltons, so that they take up the shock as a deep solid would. Atoms over 6.0 Å to the side of the first contact have a weaker friction, which takes up what would have spread sideways, unless the projectile has touched them or they're off their sites. Spin-polarised states are tried as atoms come loose. They're also tried every 70 steps while a bond is broken. If a trial's state is lower, and the atom or group that gains the moment is loose, that gets the difference back as motion, having been pulled back by too high a state. Otherwise the difference is lost. Whatever comes clear of the slab is taken out of the cell, and its energy is corrected for the rest of its way by calculating it and the slab apart. The run ends 60 fs after the last atom had 1 eV or was on its way out, or at a limit of time or steps. It goes on for up to 510 fs after the hardest collision while a halogen, or a projectile heavier than He, is driven in and most of the energy is potential, since it may then rebound. If a bond has changed, an atom other than H is over 2 Å from its place, or the slab has gained or lost an atom, it's then relaxed with its back held, which is a sudden quench.", "surface": "The slab was cut from a glass that the learned potential PET-MAD-S 1.6 quenched from the melt, and that r²SCAN+rVV10 relaxed to zero stress. Its lower part is held, and carries three split water molecules. That potential placed the water, and annealed the slab, and r²SCAN+rVV10 then chose among several forms. The top's F atoms took the places of the hydroxyls from four split water molecules. This is one patch of 1.1 nm² of one glass, whose sites differ from each other and from other patches'. All that, and any count in its name, describes the surface as it was first made. A further search with nothing added, on learned potentials and then in DFT, found a rearranged form, which is the start here. Its energy against the first, in eV a cell, is -1.16 in r²SCAN+rVV10, -1.45 in RPBE and -1.20 in rev-vdW-DF2. Back bonds broken: 5 Al–O and 3 Al–F. New ones: 3 Al–F and 3 Al–O. Some F has gone into the slab, down to 3.6 Å under its top cation. A real surface needn't have this form. For this impact it was repeated sideways, to 2 times the area. The cell is Al₇₂O₁₀₆F₁₆H₁₂, over 222 Å², and 11.4 Å thick. Here only 60 atoms count as its back, and the rest are free.", "known_errors": "This is one trajectory, and no yield or mean. The first collision changes smoothly with the aim and the energy, but what leaves and what damage stays can change wholly with a shift of a few tenths of an Å, as a real surface's vibrations would bring. The surface is undamaged, where one under a plasma is soon disordered. The electrons stay in their ground state, so an ion's neutralisation energy and any heating of the electrons are left out. Along the part of its path that lies no more than 1 Å outside the slab, Lindhard and Scharff's formula puts the projectile's loss to them at 1.0 eV (7% of its energy), which is only a rough guide for so slow an atom, and ignores the slab's gap, which should lessen it. The usual cells' sizes and frictions were tested with the learned potential NEP89 and a ZBL repulsion, on 780 impacts of Ar at 25 to 75 eV on 13 surfaces, against cells of about 800 to 1,500 atoms, which for the amorphous ones were wider but no deeper. The projectile's fate was the same in 97%, and the energy that it kept differed by a mean 0.4% of the impact's. Where either cell lost an atom off its top, both lost as many in about 70%. The counts of broken bonds differed by 28% of their mean. This sort of impact hasn't been checked against measurements.", "depths": "Depths count down from the host's top, which is the highest atom of its own elements in the slab at rest, outside any loose molecule, and are negative above that. Bonds are judged by distance.", "first_atoms_near_the_line_of_flight_in_r²SCAN": [{"atom": "Al", "depth_Å": 1.35, "off_the_line_by_Å": 0.39, "bonded_to": "3 O and 1 F", "its_shortest_bond_Å": 1.69, "Bader_charge_e": 2.49}, {"atom": "O", "depth_Å": 0.87, "off_the_line_by_Å": 1.55, "bonded_to": "2 Al", "its_shortest_bond_Å": 1.69, "Bader_charge_e": -1.62}, {"atom": "O", "depth_Å": 1.13, "off_the_line_by_Å": 1.6, "bonded_to": "3 Al", "its_shortest_bond_Å": 1.78, "Bader_charge_e": -1.67}, {"atom": "O", "depth_Å": 3.12, "off_the_line_by_Å": 0.58, "bonded_to": "3 Al", "its_shortest_bond_Å": 1.75, "Bader_charge_e": -1.67}], "outcome_in_r²SCAN": "The Ar is reflected, and keeps 1.88 eV (12.5% of its energy). Nothing else leaves within 209 fs. No bond is left broken or new.", "the_trajectory_in_r²SCAN": {"fs": 209, "steps": 84, "the_projectile's_greatest_depth_Å": 0.0, "its_closest_approaches_Å": {"Al": 1.63, "F": 2.38, "O": 2.07}, "what_came_clear": [{"what": "Ar", "through": "the top", "clear_after_fs": 126, "kinetic_energy_far_away_eV": 1.88, "degrees_from_the_normal": 29, "turned_by_degrees": 151, "cost_of_the_rest_of_its_way_when_taken_out_eV": 0.03}], "greatest_kinetic_energy_of_one_of_the_slab's_atoms_eV": {"Al": {"in_the_trajectory": 3.76, "from_a_head-on_collision_of_two_free_atoms": 14.44}, "O": {"in_the_trajectory": 3.9, "from_a_head-on_collision_of_two_free_atoms": 12.25}, "F": {"in_the_trajectory": 0.15, "from_a_head-on_collision_of_two_free_atoms": 13.11}}, "where_the_energy_is_at_the_end_eV": {"the_motion_of_all_that_left": 1.88, "the_motion_of_all_that_stayed": 5.21, "potential_energy": 4.9, "taken_up_by_friction": 3.2, "lost_by_the_total's_error": -0.18}, "some_steps": {"columns": ["fs", "the projectile's depth, Å", "its kinetic energy, eV", "its nearest atom, Å", "the slab's kinetic energy, eV", "the potential energy, eV"], "rows": [[1.3, -2.51, 15.03, "O 3.72", 0.0, -0.03], [8.9, -1.86, 15.01, "O 3.14", 0.0, -0.02], [16.6, -1.21, 14.59, "Al 2.58", 0.01, 0.38], [24.5, -0.57, 11.69, "Al 1.95", 0.2, 3.08], [32.4, -0.1, 2.79, "Al 1.63", 3.09, 9.17], [44.8, -0.03, 0.6, "Al 2.12", 7.97, 6.38], [71.8, -0.57, 1.72, "O 2.81", 5.41, 7.85], [92.3, -1.1, 1.91, "O 3.36", 4.75, 8.11], [114.8, -1.71, 1.92, "O 3.63", 5.62, 6.59], [154.9, null, null, null, 5.29, 6.1], [196.8, null, null, null, 5.03, 5.38]]}}, "the_hardest_collision": {"about": "The step with the greatest force on the projectile, before anything had left. Its potential energy counts from the slab at rest and the projectile far away, and is a single point in each method on r²SCAN's structures.", "fs": 32.4, "depth_Å": -0.1, "nearest_atom": "Al", "distance_Å": 1.63, "r²SCAN_force_eV_per_Å": 29.3, "the_projectile's_kinetic_energy_eV": 2.79, "potential_energy_eV": {"r²SCAN": 9.17, "r²SCAN+rVV10": 9.02, "PBEsol": 8.79, "RPBE": 9.94}, "the_methods'_spread": "1.15 eV, which is 8% of the impact's energy"}, "starting_structure": {"about": "36 atoms at and beneath the first contact, relaxed in r²SCAN. All places are in Cartesian Å, with x and y from the aim, and z from the host's top. The line of flight crosses x = y = 0 at z = -0.03.", "cell": [[10.29, 10.699, 0.0], [-10.437, 10.699, 0.0], [0.0, 0.0, 25.4]], "r²SCAN_gap_on_these_k-points_eV": 4.71, "atoms": ["F -4.71 -1.56 -0.18", "O 2.89 -3.71 -0.84", "O 0.40 1.49 -0.87", "F -2.11 -0.26 -0.88", "O 0.26 -1.58 -1.13", "O 3.24 -1.29 -1.28", "O 1.58 4.22 -1.27", "O 3.26 1.75 -1.28", "O 0.11 -4.17 -1.32", "Al -0.39 0.07 -1.35", "O -2.63 -2.71 -1.50", "Al 1.64 2.46 -1.58", "Al 1.83 -2.42 -1.60", "Al -3.63 -1.20 -1.61", "Al -0.91 -2.86 -1.72", "O -4.80 0.34 -2.01", "Al 3.78 0.20 -2.06", "Al 0.26 5.03 -2.14", "Al -2.83 3.66 -2.23", "O -2.38 1.95 -2.45", "O -0.98 3.87 -2.54", "O -0.49 0.31 -3.12", "Al -3.58 0.93 -3.15", "Al -0.67 2.18 -3.32", "O -2.96 -0.76 -3.32", "O 1.21 2.37 -3.34", "O 1.94 -2.48 -3.35", "O -0.78 -2.59 -3.49", "O 3.07 0.20 -3.73", "Al -1.29 -0.98 -3.98", "Al 2.72 1.97 -4.27", "Al 0.74 -3.25 -4.49", "Al 2.64 -1.35 -4.73", "O -1.26 2.43 -5.04", "O 0.89 -1.55 -5.32", "O -1.63 -0.57 -5.68"]}, "run_times": ["r²SCAN relaxation in VASP (206 atoms): 4,001 s on 32 vCPUs (AMD EPYC).", "single points of a free atom or molecule in VASP, in several spin states (r²SCAN) (1 atoms): 32 s on 16 vCPUs (AMD EPYC).", "a leg of a r²SCAN trajectory in VASP, 2 runs (207 atoms): 5,113 to 7,377 s each on 32 vCPUs (AMD EPYC, Intel Xeon).", "single points in VASP (r²SCAN, r²SCAN+rVV10, PBEsol, RPBE), 2 runs (206 to 207 atoms): 576 to 693 s each on 32 vCPUs (AMD EPYC, Intel Xeon).", "single points of a free atom or molecule in VASP, in several spin states (r²SCAN, r²SCAN+rVV10, PBEsol, RPBE) (1 atoms): 54 s on 16 vCPUs (AMD EPYC).", "r²SCAN single point in VASP, with Bader's charges by critic2 (206 atoms): 301 s on 32 vCPUs (AMD EPYC)."]}